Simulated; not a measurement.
{"formula": "Pd14PtZn", "space_group": "P4/mmm", "property": "Bader charges", "method": {"name": "r²SCAN, with Bader's analysis of the density", "program": "our DFT code", "known_error": "In our tests on over 100 crystals, our DFT code's and VASP's mean charges of an element differed by 0.01 e in the median, and by about 0.3 e at most, in perchlorates, where our DFT code's match a calculation with all the electrons."}, "notes": ["A Bader charge is not an oxidation state: in a salt it's usually smaller, and in an alloy it also counts how the atoms share the space.", "Our own script averages the atoms' charges, and gives any maximum of the density on a bond between two like atoms of a non-metal or metalloid to those atoms.", "Electrons between the atoms, as in an electride, count as an atom's unless the density has a maximum there.", "The values leave out spin–orbit coupling.", "The remaining notes are on the crystal's structure and ground state.", "The magnetic orders were compared without spin–orbit coupling, which is strong on Pt, and can change which is lowest."], "caution": "The crystal's structure or ground state is in some doubt; see the notes after the results.", "structure": {"cell": {"a": 5.513, "c": 7.825}, "sites": [["Pd", "1a", 0, 0, 0], ["Pd", "1c", 0.5, 0.5, 0], ["Pd", "2e", 0, 0.5, 0.5], ["Pd", "2f", 0, 0.5, 0], ["Pd", "8r", 0.2515, 0.2515, 0.253], ["Pt", "1b", 0, 0, 0.5], ["Zn", "1d", 0.5, 0.5, 0.5]], "relaxed_in": "r²SCAN", "starting_structure": "a guess, made by putting other elements into another crystal's structure, and relaxing or resizing it with learned potentials"}, "values": {"mean_charges_e": {"Pd": -0.03, "Pt": -0.23, "Zn": 0.6}, "mean_basin_volumes_Å3": {"Pd": 15.0, "Pt": 16.7, "Zn": 11.1}}, "ground_state": {"method": "r²SCAN", "program": "our DFT code", "energy_above_hull_meV_per_atom": 3, "magnetic_order": "ferromagnetic"}, "notes_on_the_results": {"notes": ["The remaining notes are on the crystal's structure and ground state.", "Learned potentials relaxed some other structures of this formula and put them higher, and DFT didn't calculate them, so one may still be lower.", "DFT often gives a metal weak moments that the real one lacks, so this one's may not be real."]}, "run_times": {"this_property": ["Our DFT code, r²SCAN single point with Bader charges (16 atoms, 864 k-points, spin-polarised): 3.3 min on 16 vCPUs (Intel Xeon)."]}}